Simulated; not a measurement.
{"material": "I-42m Cu₂WS₄(001) on Pnma NdScO₃(100)", "family": "junctions of semiconductors and insulators", "design": {"substrate": "NdScO3", "film": "Cu2WS4", "fit": 1}, "method": "One abrupt interface between two stoichiometric slabs in vacuum, at 0 K, with the film strained to the substrate. Indices are on the axes of each space group's standard setting. Each crystal was relaxed beforehand in r²SCAN+rVV10 in VASP. The learned potential PET-MAD ranked its faces and endings, and with D3 chose the arrangement, and but for magnetic metals and some other magnets set the film's thinning and inner displacements and each slab's far face, which DFT holds as they are. r²SCAN+rVV10 in our DFT code (PAW, 480 eV, dipole correction) relaxed up to 6 Å on each side of the interface, and the same atoms of each slab alone, for up to three pairs of endings. The values are those of the pair with the highest work of separation less the cost of its two cuts, which is the potential's less what the bare slabs gain in DFT. Band edges are those of the unstrained bulk crystals in HSE06, plus any spin–orbit shift from r²SCAN in VASP, lined up by the atoms' potentials in each slab's middle, and followed to the interface along any field there.", "check_against_measurements": {"summary": "The valence offsets were compared with published measurements on 103 pairs, whatever face was measured, and the conduction offsets on 40, many of them derived from measured gaps. They were 0.91 and 0.93 eV off (root mean square). Half of the valence offsets were within 0.38 eV, but 19 missed by over 1 eV, and the worst by 3.9 eV. Sorted afterwards, those with a face that is said to be made neutral by a partly filled plane, or with a warning of a field, did no better than predicting no change, and those with a gap of over 6 eV were about 1.2 eV off. The work and the dipole are unchecked. About a fifth of the library was added after this comparison: most of its magnets, ordered alloys and semimetals, every crystal of over 24 atoms, and those with Pr, Nd or a noble gas.", "properties": {"valence offset": {"bar": "missed, with a mean error in a change of 0.92 eV, against a bar of 0.35 and 1.76 for predicting no change", "least_change_taken_as_resolved": "0.95 eV"}, "conduction offset": {"bar": "missed, with a mean error in a change of 0.70 eV, against a bar of 0.35 and 1.42 for predicting no change", "least_change_taken_as_resolved": "0.95 eV"}}}, "known_limit": "Our DFT code often warns that a k-mesh, which is shifted off Γ, lacks the crystal's symmetry. For 107 bulk crystals with that warning, the HSE06 gaps were within 0.1 eV of VASP's. Its effect on the slabs is untested.", "warnings": ["The 4f electrons of Nd are held in the core, as for a trivalent atom, by pslibrary's PAW files with an added f projector that was set by agreement with VASP.", "In real NdScO₃, 4f levels can lie inside this gap, which may then be narrower by half an eV or more, and neither code has them.", "Nothing tests how far the two crystals would react in time, or whether this interface could be grown. Other faces, endings or oxygen contents can give very different values."], "substrate": {"formula": "NdScO3", "space_group": "Pnma", "lattice_lengths_A": [5.796, 8.004, 5.571], "face": "(100)", "cells_in_the_ending": 1, "outer_planes_before_relaxing": "O₂, NdO at 0.9 Å, Sc₂O at 1.2 Å, Nd at 1.5 Å", "on_the_relaxed_bare_face": "each element's outermost atom lies at a depth of 0.0 Å for O, 0.7 Å for Nd and 0.9 Å for Sc", "hse06_gap_eV": 6.12, "r2scan_rvv10_gap_without_spin_orbit_coupling_eV": 4.91, "spin_orbit_coupling_included": true, "bare_ionisation_energy_eV": 7.09, "bare_electron_affinity_eV": 0.97}, "film": {"formula": "Cu2WS4", "space_group": "I-42m", "lattice_lengths_A": [5.397, 5.397, 10.104], "face": "(001)", "cells_in_the_ending": 1, "outer_planes_before_relaxing": "S₂, Cu₂W at 1.3 Å, S₂ at 2.6 Å", "on_the_relaxed_bare_face": "each element's outermost atom lies at a depth of 0.0 Å for S, 1.3 Å for W and 1.3 Å for Cu", "note": "The lattice lengths are the unstrained crystal's, and the bare levels the strained film's.", "hse06_gap_eV": 2.3, "r2scan_rvv10_gap_without_spin_orbit_coupling_eV": 1.61, "spin_orbit_coupling_included": true, "bare_ionisation_energy_eV": 6.31, "bare_electron_affinity_eV": 4.01}, "fit": "3 cells of Cu₂WS₄(001) on 2 of NdScO₃(100), with [010] along [001], in 89.2 Å² and 224 atoms; the film is strained by +3.2% and −1.1% in the plane and −0.8% along its normal", "values": {"valence_offset_eV": 0.65, "conduction_offset_eV": -3.17, "work_of_separation_J_per_m2": 0.38, "shortest_distance_across_A": 2.87, "interface_dipole_eV": -0.13, "alignment": "straddling (type I), with the lower conduction edge in Cu₂WS₄ and the higher valence edge in Cu₂WS₄"}, "standard_errors": {}, "definitions": {"valence_offset_eV": "The film's valence edge less the substrate's.", "conduction_offset_eV": "The film's conduction edge less the substrate's.", "work_of_separation_J_per_m2": "The energy to part the interface into two relaxed slabs, with the film still strained.", "shortest_distance_across_A": "The shortest distance between an atom of the substrate and one of the film.", "interface_dipole_eV": "How far joining raises the film's levels against the substrate's, from where a common vacuum level puts them."}, "search": ["the learned potential PET-MAD, with D3's dispersion, relaxed 32 placings, and has a work of separation of 0.56 J/m² for this one", "NdScO₃ ends, before relaxing and in one cell of its face, in O₂, NdO at 0.9 Å, Sc₂O at 1.2 Å, Nd at 1.5 Å", "Cu₂WS₄ ends, before relaxing and in one cell of its face, in S₂, Cu₂W at 1.3 Å, S₂ at 2.6 Å", "the potential has no spin, and was given La in place of Nd"], "other_endings": [], "bonding": "shortest distance across 2.87 Å (S–O, the film's atom first); contacts within 1.17 times their covalent radii and 0.7 Å of both atoms' shortest: S–Nd 3.4 per nm² at 3.22–3.51 Å", "structure": {"cell_A": [[5.571, 0.0, 0.0], [0.0, 16.008, 0.0], [0.0, 0.0, 53.76]], "symbols": "O O Nd O Sc Sc O Nd O O O O Nd O Sc Sc O Nd O O O O Nd O Sc Sc O Nd O O O O Nd O Sc Sc O Nd O O O O Nd O Sc Sc O Nd O O O O Nd O Sc Sc O Nd O O O O Nd O Sc Sc O Nd O O O O Nd O Sc Sc O Nd O O O O Nd O Sc Sc O Nd O O O O Nd O Sc Sc O Nd O O O O Nd O Sc Sc O Nd O O O O Nd O Sc Sc O Nd O O O O Nd O Sc Sc O Nd O O O O Nd O Sc Sc O Nd O O S S Cu Cu W S S S S Cu Cu W S S S S Cu Cu W S S S S Cu Cu W S S S S Cu Cu W S S S S Cu Cu W S S S S Cu Cu W S S S S Cu Cu W S S S S Cu Cu W S S S S Cu Cu W S S S S Cu Cu W S S S S Cu Cu W S S", "substrate_atoms": 140, "positions_from_the_learned_potential_A": [[3.63, 3.89, 7.26], [3.63, 0.12, 7.26], [2.86, 6.01, 7.94], [0.48, 2.0, 7.87], [5.4, 0.1, 8.21], [5.4, 3.91, 8.2], [5.21, 6.0, 8.22], [2.75, 2.01, 8.33], [1.61, 4.39, 9.33], [1.61, 7.61, 9.33], [4.47, 3.61, 9.94], [4.47, 0.39, 9.94], [0.1, 6.0, 10.73], [2.22, 2.0, 10.84], [2.75, 0.02, 11.05], [2.75, 3.99, 11.05], [3.32, 6.0, 11.19], [5.49, 2.0, 11.39], [1.1, 4.46, 12.25], [1.1, 7.55, 12.25], [3.89, 3.54, 12.84], [3.89, 0.46, 12.84], [2.7, 6.0, 13.66], [0.61, 2.0, 13.76], [0.0, 0.0, 13.99], [0.0, 4.0, 13.99], [4.96, 6.0, 14.22], [2.87, 2.0, 14.32], [1.69, 4.46, 15.14], [1.69, 7.55, 15.14], [4.47, 3.54, 15.73], [4.47, 0.46, 15.73], [0.08, 6.0, 16.56], [2.18, 2.0, 16.66], [2.79, 0.0, 16.89], [2.79, 4.0, 16.89], [3.39, 6.0, 17.12], [5.49, 2.0, 17.22], [1.1, 4.46, 18.04], [1.1, 7.55, 18.04], [3.89, 3.54, 18.63], [3.89, 0.46, 18.63], [2.7, 6.0, 19.46], [0.61, 2.0, 19.55], [0.0, 0.0, 19.79], [0.0, 4.0, 19.79], [4.96, 6.0, 20.02], [2.87, 2.0, 20.11], [1.69, 4.46, 20.94], [1.69, 7.55, 20.94], [4.46, 3.58, 21.51], [4.46, 0.43, 21.5], [0.05, 6.0, 22.39], [2.25, 2.0, 22.5], [2.82, 16.01, 22.73], [2.8, 4.0, 22.73], [3.32, 6.0, 22.95], [5.48, 1.99, 23.04], [1.05, 4.37, 23.79], [1.05, 7.64, 23.79], [3.91, 3.56, 24.45], [3.97, 0.43, 24.43], [2.78, 6.0, 25.44], [0.44, 2.0, 25.49], [0.2, 15.94, 25.57], [0.13, 4.08, 25.55], [5.06, 6.01, 25.79], [2.76, 2.02, 25.98], [1.87, 4.16, 26.47], [1.88, 7.84, 26.47], [3.63, 11.89, 7.26], [3.63, 8.12, 7.26], [2.86, 14.01, 7.94], [0.48, 10.01, 7.87], [5.4, 8.1, 8.21], [5.4, 11.91, 8.2], [5.21, 14.01, 8.22], [2.75, 10.01, 8.33], [1.61, 12.4, 9.33], [1.61, 15.62, 9.33], [4.47, 11.62, 9.94], [4.47, 8.39, 9.94], [0.1, 14.01, 10.73], [2.22, 10.01, 10.84], [2.75, 8.02, 11.05], [2.75, 11.99, 11.05], [3.32, 14.01, 11.19], [5.49, 10.01, 11.39], [1.1, 12.46, 12.25], [1.1, 15.55, 12.25], [3.89, 11.55, 12.84], [3.89, 8.46, 12.84], [2.7, 14.01, 13.66], [0.61, 10.0, 13.76], [0.0, 8.0, 13.99], [0.0, 12.01, 13.99], [4.96, 14.01, 14.22], [2.87, 10.0, 14.32], [1.69, 12.46, 15.14], [1.69, 15.55, 15.14], [4.47, 11.55, 15.73], [4.47, 8.46, 15.73], [0.08, 14.01, 16.56], [2.18, 10.0, 16.66], [2.79, 8.0, 16.89], [2.79, 12.01, 16.89], [3.39, 14.01, 17.12], [5.49, 10.0, 17.22], [1.1, 12.46, 18.04], [1.1, 15.55, 18.04], [3.89, 11.55, 18.63], [3.89, 8.46, 18.63], [2.7, 14.01, 19.46], [0.61, 10.0, 19.55], [0.0, 8.0, 19.79], [0.0, 12.01, 19.79], [4.96, 14.01, 20.02], [2.87, 10.0, 20.11], [1.69, 12.46, 20.94], [1.69, 15.55, 20.94], [4.46, 11.57, 21.5], [4.46, 8.42, 21.51], [0.08, 14.01, 22.39], [2.25, 10.0, 22.51], [2.8, 8.0, 22.73], [2.82, 12.01, 22.73], [3.34, 14.01, 22.94], [5.48, 10.02, 23.05], [1.07, 12.35, 23.79], [1.07, 15.65, 23.78], [3.97, 11.57, 24.43], [3.92, 8.44, 24.45], [2.88, 14.0, 25.44], [0.43, 10.0, 25.51], [0.13, 7.92, 25.55], [0.2, 12.08, 25.57], [5.17, 14.01, 25.82], [2.76, 9.99, 25.99], [2.0, 12.14, 26.44], [2.01, 15.88, 26.42], [3.36, 6.12, 46.5], [0.72, 8.66, 46.5], [4.83, 7.4, 45.21], [2.05, 10.06, 45.21], [2.04, 7.39, 45.22], [0.73, 6.12, 43.94], [3.35, 8.66, 43.94], [0.57, 8.79, 41.42], [3.51, 6.0, 41.43], [2.04, 10.07, 40.15], [4.83, 7.39, 40.15], [4.83, 10.06, 40.15], [3.51, 8.79, 38.88], [0.57, 6.0, 38.87], [3.36, 6.12, 36.41], [0.72, 8.67, 36.41], [4.83, 7.4, 35.14], [2.04, 10.06, 35.14], [2.04, 7.39, 35.14], [0.72, 6.12, 33.87], [3.36, 8.66, 33.86], [0.6, 8.83, 31.4], [3.64, 5.94, 31.4], [2.04, 10.06, 30.06], [4.93, 7.39, 30.14], [4.83, 10.06, 30.13], [3.56, 8.74, 28.82], [0.73, 6.04, 28.88], [3.36, 0.78, 46.5], [0.72, 3.33, 46.5], [4.83, 2.06, 45.21], [2.05, 4.72, 45.21], [2.04, 2.06, 45.22], [0.73, 0.78, 43.94], [3.35, 3.33, 43.94], [0.57, 3.45, 41.42], [3.51, 0.66, 41.43], [2.04, 4.73, 40.15], [4.83, 2.06, 40.15], [4.83, 4.72, 40.15], [3.51, 3.45, 38.88], [0.57, 0.66, 38.87], [3.36, 0.78, 36.41], [0.72, 3.33, 36.41], [4.83, 2.06, 35.14], [2.04, 4.72, 35.14], [2.04, 2.06, 35.14], [0.72, 0.78, 33.87], [3.36, 3.33, 33.86], [0.7, 3.37, 31.32], [3.38, 0.72, 31.29], [2.19, 4.7, 30.08], [4.83, 2.06, 30.07], [4.99, 4.72, 30.11], [3.69, 3.52, 28.72], [0.39, 0.61, 28.71], [3.36, 11.45, 46.5], [0.72, 14.0, 46.5], [4.83, 12.73, 45.21], [2.05, 15.4, 45.21], [2.04, 12.73, 45.22], [0.73, 11.45, 43.94], [3.35, 14.0, 43.94], [0.57, 14.12, 41.42], [3.51, 11.33, 41.43], [2.04, 15.4, 40.15], [4.83, 12.73, 40.15], [4.83, 15.4, 40.15], [3.51, 14.12, 38.88], [0.57, 11.33, 38.87], [3.36, 11.46, 36.41], [0.72, 14.0, 36.41], [4.83, 12.73, 35.14], [2.04, 15.4, 35.14], [2.04, 12.73, 35.14], [0.72, 11.46, 33.87], [3.36, 14.0, 33.86], [0.44, 14.18, 31.38], [3.47, 11.3, 31.39], [1.9, 15.4, 30.04], [4.75, 12.73, 30.12], [4.68, 15.39, 30.08], [3.37, 14.06, 28.84], [0.51, 11.35, 28.82]], "relaxed_positions_A": [[3.63, 3.89, 7.26], [3.63, 0.12, 7.26], [2.86, 6.01, 7.94], [0.48, 2.0, 7.87], [5.4, 0.1, 8.21], [5.4, 3.91, 8.2], [5.21, 6.0, 8.22], [2.75, 2.01, 8.33], [1.61, 4.39, 9.33], [1.61, 7.61, 9.33], [4.47, 3.61, 9.94], [4.47, 0.39, 9.94], [0.1, 6.0, 10.73], [2.22, 2.0, 10.84], [2.75, 0.02, 11.05], [2.75, 3.99, 11.05], [3.32, 6.0, 11.19], [5.49, 2.0, 11.39], [1.1, 4.46, 12.25], [1.1, 7.55, 12.25], [3.89, 3.54, 12.84], [3.89, 0.46, 12.84], [2.7, 6.0, 13.66], [0.61, 2.0, 13.76], [0.0, 0.0, 13.99], [0.0, 4.0, 13.99], [4.96, 6.0, 14.22], [2.87, 2.0, 14.32], [1.69, 4.46, 15.14], [1.69, 7.55, 15.14], [4.47, 3.54, 15.73], [4.47, 0.46, 15.73], [0.08, 6.0, 16.56], [2.18, 2.0, 16.66], [2.79, 0.0, 16.89], [2.79, 4.0, 16.89], [3.39, 6.0, 17.12], [5.49, 2.0, 17.22], [1.1, 4.46, 18.04], [1.1, 7.55, 18.04], [3.89, 3.54, 18.63], [3.89, 0.46, 18.63], [2.7, 6.0, 19.46], [0.61, 2.0, 19.55], [0.0, 0.0, 19.79], [0.0, 4.0, 19.79], [4.96, 6.0, 20.02], [2.87, 2.0, 20.11], [1.69, 4.46, 20.94], [1.69, 7.55, 20.94], [4.45, 3.54, 21.51], [4.45, 0.46, 21.51], [0.08, 6.0, 22.32], [2.2, 2.0, 22.53], [2.82, 16.0, 22.7], [2.8, 4.01, 22.68], [3.38, 6.01, 22.92], [5.45, 2.0, 23.03], [1.07, 4.43, 23.78], [1.07, 7.57, 23.77], [3.94, 3.55, 24.41], [3.97, 0.46, 24.41], [2.77, 6.01, 25.3], [0.43, 2.01, 25.44], [0.18, 15.91, 25.52], [0.12, 4.11, 25.51], [4.99, 6.01, 25.82], [2.7, 2.03, 25.78], [1.88, 4.18, 26.42], [1.89, 7.82, 26.43], [3.63, 11.89, 7.26], [3.63, 8.12, 7.26], [2.86, 14.01, 7.94], [0.48, 10.01, 7.87], [5.4, 8.1, 8.21], [5.4, 11.91, 8.2], [5.21, 14.01, 8.22], [2.75, 10.01, 8.33], [1.61, 12.4, 9.33], [1.61, 15.62, 9.33], [4.47, 11.62, 9.94], [4.47, 8.39, 9.94], [0.1, 14.01, 10.73], [2.22, 10.01, 10.84], [2.75, 8.02, 11.05], [2.75, 11.99, 11.05], [3.32, 14.01, 11.19], [5.49, 10.01, 11.39], [1.1, 12.46, 12.25], [1.1, 15.55, 12.25], [3.89, 11.55, 12.84], [3.89, 8.46, 12.84], [2.7, 14.01, 13.66], [0.61, 10.0, 13.76], [0.0, 8.0, 13.99], [0.0, 12.01, 13.99], [4.96, 14.01, 14.22], [2.87, 10.0, 14.32], [1.69, 12.46, 15.14], [1.69, 15.55, 15.14], [4.47, 11.55, 15.73], [4.47, 8.46, 15.73], [0.08, 14.01, 16.56], [2.18, 10.0, 16.66], [2.79, 8.0, 16.89], [2.79, 12.01, 16.89], [3.39, 14.01, 17.12], [5.49, 10.0, 17.22], [1.1, 12.46, 18.04], [1.1, 15.55, 18.04], [3.89, 11.55, 18.63], [3.89, 8.46, 18.63], [2.7, 14.01, 19.46], [0.61, 10.0, 19.55], [0.0, 8.0, 19.79], [0.0, 12.01, 19.79], [4.96, 14.01, 20.02], [2.87, 10.0, 20.11], [1.69, 12.46, 20.94], [1.69, 15.55, 20.94], [4.46, 11.54, 21.51], [4.45, 8.46, 21.51], [0.09, 14.01, 22.32], [2.2, 10.01, 22.52], [2.8, 8.0, 22.68], [2.82, 12.01, 22.7], [3.4, 14.01, 22.94], [5.45, 10.01, 23.03], [1.08, 12.43, 23.77], [1.08, 15.58, 23.78], [3.97, 11.55, 24.41], [3.93, 8.46, 24.41], [2.84, 14.01, 25.33], [0.44, 10.0, 25.43], [0.13, 7.9, 25.51], [0.18, 12.1, 25.52], [5.07, 14.01, 25.84], [2.71, 9.98, 25.81], [1.98, 12.15, 26.41], [1.99, 15.87, 26.4], [3.34, 6.1, 46.4], [0.71, 8.65, 46.4], [4.81, 7.38, 45.1], [2.03, 10.04, 45.11], [2.02, 7.37, 45.12], [0.71, 6.1, 43.84], [3.33, 8.65, 43.83], [0.56, 8.77, 41.32], [3.49, 5.98, 41.32], [2.02, 10.05, 40.05], [4.81, 7.37, 40.05], [4.81, 10.04, 40.05], [3.49, 8.77, 38.78], [0.55, 5.98, 38.77], [3.34, 6.1, 36.31], [0.71, 8.65, 36.31], [4.81, 7.38, 35.04], [2.03, 10.04, 35.04], [2.02, 7.38, 35.04], [0.71, 6.1, 33.76], [3.34, 8.65, 33.76], [0.59, 8.75, 31.25], [3.57, 5.95, 31.23], [2.04, 10.04, 29.98], [4.88, 7.36, 29.95], [4.83, 10.05, 30.02], [3.54, 8.78, 28.67], [0.66, 5.97, 28.72], [3.34, 0.77, 46.4], [0.71, 3.31, 46.4], [4.81, 2.04, 45.1], [2.03, 4.71, 45.11], [2.02, 2.04, 45.12], [0.71, 0.77, 43.84], [3.33, 3.31, 43.83], [0.56, 3.43, 41.32], [3.49, 0.64, 41.32], [2.02, 4.71, 40.05], [4.81, 2.04, 40.05], [4.81, 4.71, 40.05], [3.49, 3.43, 38.78], [0.55, 0.64, 38.77], [3.34, 0.77, 36.31], [0.71, 3.31, 36.31], [4.81, 2.05, 35.04], [2.03, 4.71, 35.04], [2.02, 2.04, 35.04], [0.71, 0.77, 33.76], [3.34, 3.31, 33.76], [0.64, 3.4, 31.24], [3.39, 0.69, 31.27], [2.12, 4.67, 29.95], [4.8, 2.03, 30.02], [4.91, 4.69, 29.96], [3.61, 3.42, 28.64], [0.44, 0.59, 28.7], [3.34, 11.44, 46.4], [0.71, 13.98, 46.4], [4.81, 12.72, 45.1], [2.03, 15.38, 45.11], [2.02, 12.71, 45.12], [0.71, 11.44, 43.84], [3.33, 13.98, 43.83], [0.56, 14.11, 41.32], [3.49, 11.32, 41.32], [2.02, 15.38, 40.05], [4.81, 12.71, 40.05], [4.81, 15.38, 40.05], [3.49, 14.11, 38.78], [0.55, 11.32, 38.77], [3.34, 11.44, 36.31], [0.71, 13.98, 36.31], [4.81, 12.72, 35.04], [2.03, 15.38, 35.04], [2.02, 12.71, 35.04], [0.71, 11.44, 33.76], [3.34, 13.98, 33.76], [0.45, 14.14, 31.34], [3.48, 11.26, 31.32], [1.92, 15.37, 30.02], [4.74, 12.71, 30.08], [4.69, 15.38, 30.03], [3.38, 14.06, 28.8], [0.54, 11.38, 28.78]], "largest_force_eV_per_A": 0.059}, "run_times": ["structure search with the learned potential PET-MAD and D3 (224 atoms): 299 s on 16 vCPUs (Intel Xeon).", "r²SCAN+rVV10 potentials and edges of a bulk crystal in our DFT code, 2 runs (7 to 20 atoms): 8 to 9 s each on 16 vCPUs (AMD EPYC).", "HSE06 band edges of a bulk crystal in our DFT code (20 atoms): 75 s on 60 vCPUs (AMD EPYC).", "HSE06 band edges of a bulk crystal in our DFT code (7 atoms): 12 s on 16 vCPUs (AMD EPYC).", "r²SCAN+rVV10 relaxation of a slab in our DFT code, 3 runs (84 to 224 atoms): 91 to 4,125 s each on 16 vCPUs (Intel Xeon).", "r²SCAN+rVV10 single point of a slab in our DFT code, 3 runs (84 to 224 atoms): 95 to 789 s each on 16 vCPUs (Intel Xeon)."]}